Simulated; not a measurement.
{"property": "wetting of a surface by a metal: the energies of its first pseudomorphic layers", "metal": "Ru", "substrate": "Rh(110)", "series": ["Whole layers on Rh(110), by the metal", "Whole layers of Ru, by the substrate"], "slab": "The slab was cut from the bulk crystal, and its lowest 3 atoms are held. Its cell has 11 atoms.", "method": "Plane-wave PAW DFT, with a dipole correction, a 18×13 k-mesh shifted off Γ and 0.15 eV of Gaussian smearing, from which the energies are extrapolated to none. r²SCAN+rVV10 (cutoff 450 eV) chose the structures. PBEsol (420 eV), rev-vdW-DF2 (420 eV) and RPBE (420 eV) relaxed those again wherever they give a value, with no wider search. Each of these has its own lattice constant. In the DFT code each final energy had a search for lower electronic states with collinear spins, which doesn't try every magnetic order. There is no spin–orbit, zero-point or thermal term, and no vibrations were calculated. The free atom is in each method's lowest state, which needn't be the real atom's.", "search": "Each layer has one atom in the face's smallest cell. It was relaxed from each deep hollow of the best stack so far. The stacks of two and three were also built whole on the clean slab, with each layer in either of its two deepest places, and relaxed. Each method then relaxed the best again from a shifted start with no symmetry, while the other places may be saddles. The buried layer began as the first, with its atom and the substrate's top one swapped. The face's smallest cell allows nothing with a longer period, such as a slightly denser or looser layer, a dislocation, a ripple, or an alloy or antiferromagnetic order within a layer, any of which could lie lower. The clean face is unreconstructed too, which favours wetting where the real one reconstructs.", "definitions": "A layer's energy is the best stack's with it less the best without it, for each atom, over the unstrained bulk metal. If the first is negative, a whole layer is lower than large islands on this bare surface, so the metal wets it in equilibrium. If it's positive, this pseudomorphic layer alone doesn't wet.", "known_errors": "This method missed our own mark against measurements. In r²SCAN+rVV10 the first layer's sign gave the observed growth in 29 of 35 pairs, and wrongly said 'wets' in 1 and 'does not wet' in 5, while guessing that metals alone are wetted gets 29. Most of the latter misses are cobalt's. Real growth needn't be in equilibrium, and no nitride or carbide was among those pairs. On twelve of their own faces, metals' layers, which should be zero, were within 0.04 eV of it (about 1% of their cohesive energies). The smallest cell can hold a layer that isn't stable. ", "doubts": ["Some of these results are doubtful; see the notes after them."], "layers'_energies_over_the_bulk_metal_eV": {"layer 1": {"r²SCAN+rVV10": 0.43, "PBEsol": 0.43, "rev-vdW-DF2": 0.43, "RPBE": 0.44}, "layer 2": {"r²SCAN+rVV10": 0.06, "PBEsol": 0.03, "rev-vdW-DF2": 0.03, "RPBE": 0.04}, "layer 3": {"r²SCAN+rVV10": 0.1, "PBEsol": 0.09, "rev-vdW-DF2": 0.09, "RPBE": 0.09}}, "agreement_on_the_sign": {"layer 1": "all 4 methods agree", "layer 2": "too close to tell, as a value is within 0.04 eV of zero", "layer 3": "all 4 methods agree"}, "first_layer's_change_of_the_surface_energy_J_per_m2": {"r²SCAN+rVV10": 0.67, "PBEsol": 0.69, "rev-vdW-DF2": 0.67, "RPBE": 0.67}, "first_layer's_binding_against_free_atoms_eV": {"r²SCAN+rVV10": 6.24, "PBEsol": 7.33, "rev-vdW-DF2": 6.73, "RPBE": 5.54}, "first_layer_buried_under_the_substrate's_top_layer_over_lying_on_it_eV": {"r²SCAN+rVV10": -0.32, "PBEsol": -0.36, "rev-vdW-DF2": -0.35, "RPBE": -0.35}, "free_atom's_unpaired_electrons": {"r²SCAN+rVV10": 4.0, "PBEsol": 4.0, "rev-vdW-DF2": 4.0, "RPBE": 4.0}, "bulk_metal_cohesive_energy_eV": {"r²SCAN+rVV10": 6.67, "PBEsol": 7.77, "rev-vdW-DF2": 7.16, "RPBE": 5.98}, "in_r²SCAN+rVV10": {"surface_cell_ang": [[2.679, 0.0], [0.0, 3.788]], "bulk_metal": "hcp, with a = 2.697 Å and c = 4.253 Å", "principal_strains_of_the_layers_percent": {"against fcc (110) at the same volume per atom": [0.5, 0.5]}, "clean_slab": {"work_function_eV": 4.58}, "with 1 layer": {"neighbours_beneath_from_the_first_layer_up": ["1 Rh at 2.54 Å and 4 Rh at 2.57 Å, and straight above Rh at a depth of 2.54 Å"], "bader_charges_from_the_first_layer_up_e": [0.12], "Hirshfeld_moments_from_the_first_layer_up_muB": [0.82], "top_layer's_d_band_centre_within_-10_to_8_eV_of_the_Fermi_level_eV": -1.53, "work_function_eV": 4.48, "atoms_ang": ["Rh 0.000 0.000 2.000", "Rh 1.339 1.894 3.339", "Rh 0.000 0.000 4.679", "Rh 1.339 1.894 6.029", "Rh 0.000 0.000 7.352", "Rh 1.339 1.894 8.680", "Rh 0.000 0.000 10.036", "Rh 1.339 1.894 11.382", "Rh 0.000 0.000 12.697", "Rh 1.339 1.894 14.048", "Rh 0.000 0.000 15.484", "Ru 1.339 1.894 16.590"]}, "with 2 layers": {"neighbours_beneath_from_the_first_layer_up": ["4 Rh at 2.71 Å and 1 Rh at 2.75 Å, and straight above Rh at a depth of 2.75 Å", "1 Rh at 2.53 Å and 4 Ru at 2.58 Å, and straight above Rh at a depth of 2.53 Å"], "bader_charges_from_the_first_layer_up_e": [0.09, -0.01], "Hirshfeld_moments_from_the_first_layer_up_muB": [0.02, 0.01], "top_layer's_d_band_centre_within_-10_to_8_eV_of_the_Fermi_level_eV": -1.53, "work_function_eV": 4.51, "atoms_ang": ["Rh 0.000 0.000 2.000", "Rh 1.339 1.894 3.339", "Rh 0.000 0.000 4.679", "Rh 1.339 1.894 6.026", "Rh -0.001 0.000 7.337", "Rh 1.338 1.894 8.691", "Rh -0.002 0.000 10.020", "Rh 1.336 1.894 11.368", "Rh -0.003 0.000 12.727", "Rh 1.336 1.894 14.044", "Rh -0.002 0.000 15.390", "Ru 1.338 1.894 16.797", "Ru 2.678 3.788 17.920"]}, "with 3 layers": {"neighbours_beneath_from_the_first_layer_up": ["5 Rh at 2.67 Å, and straight above Rh at a depth of 2.67 Å", "4 Ru at 2.69 Å and 1 Rh at 2.70 Å, and straight above Rh at a depth of 2.70 Å", "1 Ru at 2.51 Å and 4 Ru at 2.58 Å, and straight above Ru at a depth of 2.51 Å"], "bader_charges_from_the_first_layer_up_e": [0.13, 0.02, -0.04], "Hirshfeld_moments_from_the_first_layer_up_muB": [0.02, -0.01, 0.06], "top_layer's_d_band_centre_within_-10_to_8_eV_of_the_Fermi_level_eV": -1.54, "work_function_eV": 4.5, "atoms_ang": ["Rh 0.000 0.000 2.000", "Rh 1.339 1.894 3.339", "Rh 0.000 0.000 4.679", "Rh 1.338 1.894 6.034", "Rh -0.002 0.000 7.336", "Rh 1.336 1.894 8.686", "Rh -0.005 0.000 10.031", "Rh 1.334 1.894 11.351", "Rh -0.007 0.000 12.718", "Rh 1.331 1.894 14.061", "Rh -0.009 0.000 15.406", "Ru 1.329 1.894 16.734", "Ru 2.667 3.788 18.105", "Ru 4.006 5.682 19.243"]}, "with the buried layer": {"top_atoms_ang": ["Rh 0.000 0.000 12.699", "Rh 1.339 1.894 14.075", "Ru 0.000 0.000 15.379", "Rh 1.339 1.894 16.613"]}}, "notes_on_the_results": {"doubts": ["The clean slab is magnetic in r²SCAN+rVV10, which may be an artefact, and the energies there include whatever of that magnetism the metal quenches."]}, "run_times": ["r²SCAN+rVV10 relaxation of a bulk metal in the DFT code, 2 runs (1 to 2 atoms): 9 to 12 s each on 8 vCPUs (AMD EPYC).", "r²SCAN+rVV10 relaxation of a clean slab (11 atoms): 296 s on 16 vCPUs (AMD EPYC).", "r²SCAN+rVV10 relaxation of whole layers, with the search for lower states, in the DFT code, 16 runs (12 to 14 atoms): 344 to 1,748 s each on 8 vCPUs (AMD EPYC, Intel Xeon).", "r²SCAN+rVV10 relaxation of whole layers from a shifted start, with no symmetry, in the DFT code, 4 runs (12 to 14 atoms): 139 to 240 s each on 8 vCPUs (AMD EPYC).", "PBEsol relaxation of a bulk metal in the DFT code, 2 runs (1 to 2 atoms): 8 s each on 8 vCPUs (AMD EPYC).", "PBEsol relaxation of a clean slab (11 atoms): 32 s on 16 vCPUs (AMD EPYC).", "PBEsol relaxation of whole layers, with the search for lower states, in the DFT code, 4 runs (12 to 14 atoms): 102 to 136 s each on 8 vCPUs (AMD EPYC).", "PBEsol relaxation of whole layers from a shifted start, with no symmetry, in the DFT code, 4 runs (12 to 14 atoms): 46 to 63 s each on 8 vCPUs (AMD EPYC).", "rev-vdW-DF2 relaxation of a bulk metal in the DFT code, 2 runs (1 to 2 atoms): 8 to 9 s each on 8 vCPUs (AMD EPYC).", "rev-vdW-DF2 relaxation of a clean slab (11 atoms): 38 s on 16 vCPUs (AMD EPYC).", "rev-vdW-DF2 relaxation of whole layers, with the search for lower states, in the DFT code, 4 runs (12 to 14 atoms): 116 to 159 s each on 8 vCPUs (AMD EPYC).", "rev-vdW-DF2 relaxation of whole layers from a shifted start, with no symmetry, in the DFT code, 4 runs (12 to 14 atoms): 45 to 73 s each on 8 vCPUs (AMD EPYC).", "RPBE relaxation of a bulk metal in the DFT code, 2 runs (1 to 2 atoms): 8 s each on 8 vCPUs (AMD EPYC).", "RPBE relaxation of a clean slab (11 atoms): 40 s on 16 vCPUs (AMD EPYC).", "RPBE relaxation of whole layers, with the search for lower states, in the DFT code, 4 runs (12 to 14 atoms): 123 to 192 s each on 8 vCPUs (AMD EPYC).", "RPBE relaxation of whole layers from a shifted start, with no symmetry, in the DFT code, 4 runs (12 to 14 atoms): 49 to 150 s each on 8 vCPUs (AMD EPYC).", "r²SCAN+rVV10 single point of a clean slab, with the search for lower states, in the DFT code (11 atoms): 188 s on 16 vCPUs (AMD EPYC).", "r²SCAN+rVV10 states of a free atom in the DFT code (1 atoms): 40 s on 8 vCPUs (AMD EPYC).", "PBEsol single point of a clean slab, with the search for lower states, in the DFT code (11 atoms): 56 s on 16 vCPUs (AMD EPYC).", "PBEsol states of a free atom in the DFT code (1 atoms): 14 s on 8 vCPUs (AMD EPYC).", "rev-vdW-DF2 single point of a clean slab, with the search for lower states, in the DFT code (11 atoms): 64 s on 16 vCPUs (AMD EPYC).", "rev-vdW-DF2 states of a free atom in the DFT code (1 atoms): 24 s on 8 vCPUs (AMD EPYC).", "RPBE single point of a clean slab, with the search for lower states, in the DFT code (11 atoms): 69 s on 16 vCPUs (AMD EPYC).", "RPBE states of a free atom in the DFT code (1 atoms): 16 s on 8 vCPUs (AMD EPYC)."]}